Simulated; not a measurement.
{"formula": "V9Se8", "space_group": "P1", "property": "a calculation that gave no result", "of": {"calculation": "the electrons' response", "settings": {"functional": "hse06"}}, "method": {"name": "the electrons' response in HSE06, for the crystal as relaxed in r²SCAN", "program": "dft"}, "notes": ["The remaining notes are on the crystal's structure and ground state.", "r²SCAN can choose the wrong magnetic order, or give one to a crystal that really has none."], "caution": "The crystal's structure or ground state is in some doubt; see the notes after the results.", "structure": {"cell": {"a": 6.75, "b": 6.986, "c": 7.318, "alpha": 74.93, "beta": 74.44, "gamma": 88.69}, "sites": [["V", "1a", 0, 0, 0], ["V", "1a", 0.0105, 0.9862, 0.5021], ["V", "1a", 0.178, 0.3723, 0.862], ["V", "1a", 0.2243, 0.3824, 0.3466], ["V", "1a", 0.6702, 0.2269, 0.0262], ["V", "1a", 0.8502, 0.6155, 0.3878], ["V", "1a", 0.8457, 0.6028, 0.8821], ["V", "1a", 0.919, 0.2952, 0.6656], ["V", "1a", 0.9276, 0.3014, 0.2197], ["Se", "1a", 0.136, 0.6364, 0.5542], ["Se", "1a", 0.1389, 0.6446, 0.0562], ["Se", "1a", 0.2633, 0.1175, 0.6501], ["Se", "1a", 0.2693, 0.1106, 0.1577], ["Se", "1a", 0.5895, 0.4897, 0.7298], ["Se", "1a", 0.6051, 0.4985, 0.2244], ["Se", "1a", 0.7232, 0.9568, 0.829], ["Se", "1a", 0.7243, 0.9672, 0.3355]], "relaxed_in": "r²SCAN", "starting_structure": "a guess, made by putting other elements into another crystal's structure, and relaxing or resizing it with learned potentials"}, "ground_state": {"method": "r²SCAN", "program": "dft", "energy_above_hull_meV_per_atom": 97, "magnetic_order": "antiferromagnetic"}, "notes_on_the_results": {"notes": ["It was stopped before it finished.", "The remaining notes are on the crystal's structure and ground state.", "Without a U, the gap in r²SCAN of a compound with moments on an open d shell can be several times too narrow."]}, "run_times": {"this_calculation": ["HSE06 single point (34 atoms, 18 k-points, spin-polarised): 3.0 min on 16 vCPUs (AMD EPYC).", "HSE06 DFPT permittivity and Born charges with their ground state, unfinished (34 atoms, 18 k-points, spin-polarised): 13 h on 32 vCPUs (AMD EPYC).", "Together these used 403 vCPU-hours."]}}